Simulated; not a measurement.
{"material": "amorphous As₁₀Sb₉Se₈₁", "family": "chalcogenide glasses", "design": {"Ge": 0, "As": 10, "Sb": 9, "Si": 0, "Ga": 0, "chalcogens": {"Se": 100}}, "nominal_atomic_percent": {"As": 10, "Sb": 9, "Se": 81.0}, "method": "One small cell of this glass. Two learned potentials were used, both NEPs fitted to r²SCAN-D3. The second is the first, fitted further with 1,739 structures of Sb with S, Se or Te. The second quenched this cell from the melt, at the density of its own larger glasses. The first's quench, which is also among the runs, only gave the glass's own record its density. r²SCAN-D3 in the DFT code relaxed the atoms without spin, with the volume held, and HSE06 was run on the result. A gap lies between a cell's highest filled and lowest empty levels at Γ. The gap without tail states leaves about four orbitals per hundred atoms out of each band. The formation energy is from the elements' crystals, with no correction. The quench is many orders of magnitude faster than any real melt's, and the glass has no hydrogen or pores, so a deposited film may be denser or lighter. This composition may crystallise or unmix when it is really melted. The potentials' structures are approximate, which can leave the gaps a little too narrow, and the second's haven't been compared with measurements. No glass with Sb and without Ge was compared with measurements.", "check_against_measurements": "None of these values has been checked against measurements.", "atoms_in_the_cell": {"As": 8, "Sb": 8, "Se": 66}, "shows_crystalline_order": false, "formation_energy_ev_per_atom": -0.01, "r2scan_gap_ev": null, "r2scan_gap_without_tail_states_ev": 1.712, "hse06_gap_ev": null, "hse06_gap_without_tail_states_ev": 2.275, "relaxation": {"converged": true, "largest_force_left_ev_per_angstrom": 0.026}, "structure_from_the_learned_potential": {"cubic_cell_side_angstrom": 13.69, "positions_angstrom": {"As": [[4.811, 9.969, 13.29], [13.429, 6.202, 3.857], [12.812, 13.446, 0.803], [5.497, 12.392, 5.883], [1.32, 3.514, 7.47], [2.033, 5.167, 12.192], [4.628, 5.391, 2.487], [2.659, 10.235, 6.981]], "Sb": [[12.329, 7.073, 12.815], [3.193, 12.771, 11.841], [11.446, 12.399, 7.549], [4.945, 4.931, 10.149], [11.475, 4.405, 6.102], [4.586, 7.284, 6.866], [8.878, 1.341, 10.378], [6.558, 11.592, 2.644]], "Se": [[3.83, 2.73, 5.082], [12.327, 8.832, 8.995], [2.791, 13.541, 1.773], [6.02, 7.185, 3.417], [11.506, 12.233, 4.948], [0.189, 12.076, 10.031], [11.857, 0.77, 4.323], [2.526, 8.269, 5.579], [4.094, 1.506, 8.989], [11.002, 13.665, 11.12], [7.392, 12.878, 10.103], [11.21, 6.603, 2.815], [6.511, 3.743, 7.098], [0.698, 9.789, 9.705], [0.439, 9.394, 3.042], [5.515, 12.238, 12.93], [9.025, 13.517, 0.779], [3.894, 12.885, 9.287], [4.732, 9.638, 8.024], [7.579, 6.466, 13.404], [6.492, 10.407, 4.959], [3.014, 10.174, 11.739], [5.98, 0.057, 3.945], [4.21, 2.352, 13.329], [12.439, 9.982, 1.488], [1.976, 2.393, 9.546], [6.346, 2.808, 0.462], [1.333, 5.043, 0.829], [11.328, 6.091, 10.579], [9.887, 9.986, 11.132], [9.587, 1.694, 7.858], [13.006, 3.833, 4.067], [12.702, 3.008, 7.886], [11.918, 9.89, 6.97], [0.379, 1.227, 13.012], [0.935, 7.193, 11.605], [9.628, 1.596, 4.069], [9.759, 4.486, 11.28], [8.187, 11.701, 8.271], [8.557, 9.572, 9.238], [12.939, 6.562, 6.177], [9.158, 11.923, 2.472], [9.332, 4.898, 13.54], [12.74, 4.786, 0.326], [9.619, 1.884, 1.762], [10.422, 8.57, 3.839], [3.203, 11.914, 5.29], [8.977, 7.701, 5.487], [6.91, 6.532, 9.466], [8.854, 8.274, 0.54], [3.133, 6.14, 8.721], [2.879, 2.187, 1.563], [8.182, 4.959, 8.227], [3.506, 10.336, 1.657], [0.644, 13.375, 2.719], [7.396, 1.551, 7.001], [12.593, 1.712, 11.245], [6.185, 3.552, 2.708], [4.25, 6.108, 12.364], [13.454, 11.325, 13.519], [0.278, 13.007, 7.861], [3.188, 4.931, 4.456], [2.084, 8.465, 1.624], [7.822, 5.987, 4.409], [8.229, 10.019, 12.81], [1.868, 1.744, 5.899]]}}, "structure_relaxed_by_dft": {"cubic_cell_side_angstrom": 13.69, "positions_angstrom": {"As": [[5.345, 10.456, 13.25], [13.096, 5.915, 3.959], [12.792, 13.329, 0.935], [6.096, 12.371, 5.955], [0.524, 3.512, 7.786], [1.938, 5.381, 12.382], [4.198, 5.48, 2.742], [2.921, 10.781, 6.794]], "Sb": [[12.099, 6.824, 12.705], [3.179, 12.804, 11.696], [11.872, 11.812, 7.205], [4.479, 5.346, 9.986], [10.877, 4.099, 6.034], [4.611, 7.685, 6.807], [8.298, 0.598, 10.657], [7.045, 11.932, 2.689]], "Se": [[3.495, 3.343, 5.98], [13.001, 8.633, 8.99], [2.941, 13.175, 1.355], [5.938, 7.116, 3.092], [11.908, 11.807, 4.609], [0.307, 12.046, 9.808], [12.157, 0.448, 4.487], [2.763, 8.788, 5.388], [3.406, 1.896, 9.59], [10.736, 13.475, 10.737], [7.219, 11.946, 10.245], [11.207, 7.004, 2.737], [6.813, 3.99, 6.685], [1.204, 9.883, 9.606], [0.88, 9.364, 2.658], [5.475, 12.877, 13.04], [8.641, 0.418, 0.946], [3.899, 13.305, 9.209], [4.949, 10.059, 7.917], [7.896, 6.244, 0.077], [7.115, 10.477, 4.832], [3.469, 10.211, 11.789], [6.676, 0.306, 4.188], [4.435, 2.54, 13.082], [12.785, 9.675, 1.139], [1.107, 2.257, 9.83], [6.298, 3.237, 0.924], [1.456, 5.286, 1.062], [11.951, 5.368, 10.557], [10.395, 9.595, 10.932], [8.542, 1.102, 8.098], [12.179, 3.677, 3.819], [12.011, 2.58, 7.812], [12.694, 9.39, 6.805], [13.578, 1.007, 12.787], [0.781, 7.468, 11.988], [9.885, 1.174, 4.396], [9.769, 4.484, 10.95], [8.501, 11.299, 8.351], [9.184, 9.144, 8.987], [12.53, 6.119, 6.269], [9.548, 12.177, 1.908], [9.516, 4.594, 13.29], [12.892, 4.808, 0.595], [9.744, 2.127, 2.278], [10.166, 8.552, 4.114], [3.804, 12.443, 5.251], [8.783, 7.181, 5.512], [6.547, 6.818, 9.409], [8.915, 8.325, 0.5], [2.856, 6.711, 8.537], [2.795, 1.863, 0.796], [7.902, 5.151, 8.408], [4.385, 10.066, 1.828], [0.95, 13.571, 2.524], [6.349, 1.896, 7.729], [11.584, 1.748, 11.855], [5.268, 3.316, 2.971], [4.107, 6.425, 12.352], [13.447, 11.392, 13.376], [0.449, 13.019, 7.653], [3.046, 5.415, 4.913], [2.711, 8.431, 1.521], [7.701, 5.804, 4.004], [8.465, 9.737, 12.38], [1.456, 2.21, 5.97]]}}, "notes_on_the_results": {"why_null": "Values of r2scan_gap_ev and hse06_gap_ev that aren't known to be sound are left out."}, "run_times": ["the first learned potential's quench at 0.5 K/ps in LAMMPS, 4 melts to a run, 4 runs (400 atoms): 5,677 to 6,202 s each on 4 vCPUs (AMD EPYC).", "the second learned potential's quench at 0.5 K/ps in LAMMPS, 16 melts to a run: 6,917 s on 16 vCPUs (AMD EPYC).", "the second learned potential's quench of small cells in LAMMPS, 6 cells to a run: 136 s on 8 vCPUs (AMD EPYC).", "r²SCAN-D3 relaxation of the atoms in the DFT code, 6 cells to a run: 318 s on 16 vCPUs (AMD EPYC).", "HSE06 single point, 6 cells to a run: 268 s on 16 vCPUs (Intel Xeon).", "r²SCAN-D3 single point, 6 cells to a run: 183 s on 16 vCPUs (Intel Xeon)."]}